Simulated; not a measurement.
{"material": "Fd-3m LiZn(100) on P-4m2 InGaSb₂(100) [zincblende (110)]", "family": "metals on semiconductors and insulators", "design": {"substrate": "InGaSb2", "film": "LiZn", "fit": 1}, "method": "One abrupt interface between two stoichiometric slabs in vacuum, at 0 K, with the film strained to the substrate. Indices are on the axes of each space group's standard setting. Each crystal was relaxed beforehand in r²SCAN+rVV10 in VASP. The learned potential PET-MAD ranked its faces and endings, and with D3 chose the arrangement, and but for magnetic metals and some other magnets set the film's thinning and inner displacements and each slab's far face, which DFT holds as they are. r²SCAN+rVV10 in our DFT code (PAW, 480 eV, dipole correction) relaxed up to 6 Å on each side of the interface, and the same atoms of each slab alone, for up to three pairs of endings. The values are those of the pair with the highest work of separation less the cost of its two cuts, which is the potential's less what the bare slabs gain in DFT. Band edges are those of the unstrained bulk crystals in HSE06, plus any spin–orbit shift from r²SCAN in VASP, lined up by the atoms' potentials in each slab's middle, and followed to the interface along any field there.", "check_against_measurements": {"summary": "The barriers were compared with published measurements on 249 pairs, whatever face was measured and with a pair's two barriers related by its measured gap, and were 0.45 eV off for electrons and 0.53 for holes (root mean square), with the largest misses on wide gaps. Their differences between two substrates under one metal beat predicting none, though for electrons only narrowly without the gaps of over 5 eV, but those between two metals on one substrate didn't: they were 0.44 eV off against 0.38, though 70% of those measured at 0.2 eV or more had the right sign. The works were compared with those of 62 pairs, mostly from liquid drops on ceramics or glass and then raised by 28% (the median by which the solid metals' calculated surface energies exceed their liquids' measured surface tensions), and were 0.76 J/m² too high on average, most of all on nitrides, SiC and diamond, and their differences were worse than predicting none (1.04 against 0.54 J/m²). The dipole is unchecked. Where two metals' barriers were calculated to differ by 0.65 eV or more, the measured difference was typically a third of that, so a ranking of metals is the calculation's, and may not hold in real contacts. The 25 electron barriers that were calculated at 0.6 eV or less, with 1.5 eV or more for holes, were 0.5 eV too low on average. About a fifth of the library was added after this comparison: most of its magnets, ordered alloys and semimetals, every crystal of over 24 atoms, and those with Pr, Nd or a noble gas. Eleven electron barriers with those metals, seven of them Cr's, were then 0.77 eV off, or 0.43 without Cr on BN, which was 2.2 eV too low. Three more were stopped unfinished.", "properties": {"electron barrier": {"bar": "missed, with an error in a change of substrate of 0.63 eV, against a bar of 0.40 and 1.31 for predicting no change", "least_change_taken_as_resolved": "0.65 eV"}, "hole barrier": {"bar": "missed, with an error in a change of substrate of 0.80 eV, against a bar of 0.40 and 1.71 for predicting no change", "least_change_taken_as_resolved": "0.8 eV"}}, "failed": {"a barrier's change between two metals on one substrate": "an error of 0.44 eV, against a bar of 0.40 and 0.38 for predicting no change", "work of separation": "an error in a change of 1.04 J/m², against a bar of 0.45 and 0.54 for predicting no change"}}, "known_limit": "Against measurements of liquid metals on crystals with a gap, this method's works of separation did worse than predicting no change. They are those of ideal, clean faces, and can be many times the measured ones, above all on diamond, SiC and nitrides.", "warnings": ["Under this face, InGaSb₂'s ordered cell has planes with unlike shares of In and Ga, where a random alloy's are alike. So its bare levels and the values belong to this ordering and ending, and needn't be the alloy's.", "InGaSb₂ is a small ordered cell, which stands for a crystal whose mixed atoms are usually disordered. Its gap and band edges may differ from a random one's by a few tenths of an eV.", "Nothing tests how far the two crystals would react in time, or whether this interface could be grown. Other faces, endings or oxygen contents can give very different values."], "caution": "Some of these results are doubtful; see the notes after them.", "substrate": {"formula": "InGaSb2", "space_group": "P-4m2", "lattice_lengths_A": [4.445, 4.445, 6.388], "face": "(100)", "cells_in_the_ending": 1, "outer_planes_before_relaxing": "GaSb, InSb at 2.2 Å", "on_the_relaxed_bare_face": "each element's outermost atom lies at a depth of 0.0 Å for Sb, 0.9 Å for Ga and 2.4 Å for In", "hse06_gap_eV": 0.11, "r2scan_rvv10_gap_without_spin_orbit_coupling_eV": 0.06, "spin_orbit_coupling_included": true, "bare_ionisation_energy_eV": 4.59, "bare_electron_affinity_eV": 4.47}, "film": {"formula": "LiZn", "space_group": "Fd-3m", "lattice_lengths_A": [6.076, 6.076, 6.076], "face": "(100)", "cells_in_the_ending": 1, "outer_planes_before_relaxing": "LiZn, LiZn at 1.5 Å", "on_the_relaxed_bare_face": "each element's outermost atom lies at a depth of 0.0 Å for Li and 0.5 Å for Zn", "note": "The lattice lengths are the unstrained crystal's, and the bare levels the strained film's.", "bare_work_function_eV": 3.36}, "fit": "3 cells of LiZn(100) on 2 of InGaSb₂(100), with [011] along [010], in 56.8 Å² and 88 atoms; the film is strained by +3.4% and −0.9% in the plane and −1.0% along its normal", "values": {"electron_barrier_eV": -0.08, "hole_barrier_eV": 0.2, "work_of_separation_J_per_m2": 1.17, "shortest_distance_across_A": 2.48, "interface_dipole_eV": -1.03}, "standard_errors": {"electron_barrier_eV": 0.2, "hole_barrier_eV": 0.2, "interface_dipole_eV": 0.22, "shortest_distance_across_A": 0.07}, "definitions": {"electron_barrier_eV": "The substrate's conduction edge less the Fermi level.", "hole_barrier_eV": "The Fermi level less the substrate's valence edge.", "work_of_separation_J_per_m2": "The energy to part the interface into two relaxed slabs, with the film still strained.", "shortest_distance_across_A": "The shortest distance between an atom of the substrate and one of the film.", "interface_dipole_eV": "How far joining raises the film's levels against the substrate's, from where a common vacuum level puts them.", "standard_errors": "Rough allowances for tied endings, a field in a slab, charge in r²SCAN's bands or a semimetal's gap on the k-mesh. They aren't statistical, and leave out the method's own error."}, "search": ["the learned potential PET-MAD, with D3's dispersion, relaxed 32 placings of 2 pairs of endings, and has a work of separation of 1.29 J/m² for this one", "InGaSb₂ ends, before relaxing and in one cell of its face, in GaSb, InSb at 2.2 Å", "LiZn ends, before relaxing and in one cell of its face, in LiZn, LiZn at 1.5 Å", "InGaSb₂'s indices are on its ordered cell's axes, and its (100) is the (110) face of its parent zincblende"], "other_endings": ["in the same DFT with InGaSb₂ ending in InSb, GaSb at 2.2 Å, which ranks 0.00 J/m² behind: electron barrier −0.12 eV, hole barrier 0.24 eV, dipole −0.84 eV and work of separation 1.17 J/m², with a bare ionisation energy of 4.44 eV for InGaSb₂ and Zn–In nearest across (its joined cell's furthest atom, of In, moved 0.70 Å; less sure, for charge in r²SCAN's own bands and a negative barrier)", "another pair of endings ties with the first, in this ranking or in the potential's alone, so its values could have come first"], "bonding": "shortest distance across 2.48 Å (Zn–Ga, the film's atom first); contacts within 1.17 times their covalent radii and 0.7 Å of both atoms' shortest: Zn–Ga 3.5 per nm² at 2.48–2.66 Å, Li–Sb 7.0 per nm² at 2.61–3.04 Å, Li–Ga 7.0 per nm² at 2.72–2.78 Å, Zn–Sb 7.0 per nm² at 2.85–2.88 Å", "structure": {"cell_A": [[4.445, 0.0, 0.0], [0.0, 12.776, 0.0], [0.0, 0.0, 46.08]], "symbols": "In Sb Ga Sb In Sb Ga Sb In Sb Ga Sb In Sb Ga Sb In Sb Ga Sb In Sb Ga Sb In Sb Ga Sb In Sb Ga Sb In Sb Ga Sb In Sb Ga Sb Li Zn Li Zn Li Zn Li Zn Li Zn Li Zn Li Zn Li Zn Li Zn Li Zn Li Zn Li Zn Li Zn Li Zn Li Zn Li Zn Li Zn Li Zn Li Zn Li Zn Li Zn Li Zn Li Zn Li Zn", "substrate_atoms": 40, "positions_from_the_learned_potential_A": [[4.44, 12.33, 7.46], [2.22, 4.46, 6.71], [2.23, 3.25, 9.1], [0.0, 1.75, 9.16], [0.0, 0.0, 11.37], [2.22, 4.68, 11.37], [2.22, 3.19, 13.6], [0.0, 1.71, 13.6], [0.0, 0.0, 15.82], [2.22, 4.68, 15.82], [2.22, 3.19, 18.04], [0.0, 1.71, 18.04], [0.0, 0.0, 20.26], [2.22, 4.68, 20.26], [2.22, 3.32, 22.54], [0.0, 1.84, 22.41], [0.0, 12.71, 24.4], [2.22, 4.59, 24.92], [2.22, 2.9, 27.12], [0.0, 0.99, 27.0], [4.44, 5.94, 7.46], [2.22, 10.85, 6.71], [2.23, 9.63, 9.1], [0.0, 8.14, 9.16], [0.0, 6.39, 11.37], [2.22, 11.07, 11.37], [2.22, 9.58, 13.6], [0.0, 8.1, 13.6], [0.0, 6.39, 15.82], [2.22, 11.07, 15.82], [2.22, 9.58, 18.04], [0.0, 8.1, 18.04], [0.0, 6.39, 20.26], [2.22, 11.07, 20.26], [2.23, 9.45, 22.4], [0.0, 7.99, 22.55], [4.44, 6.37, 24.9], [2.22, 11.06, 24.47], [2.23, 10.35, 27.02], [0.0, 8.5, 26.99], [2.23, 2.33, 39.37], [0.0, 0.2, 38.94], [2.23, 0.2, 37.58], [0.0, 2.33, 37.65], [0.01, 0.2, 36.07], [2.23, 2.33, 36.16], [0.01, 2.33, 34.67], [2.23, 0.2, 34.66], [2.23, 2.25, 33.2], [0.0, 0.16, 33.1], [2.23, 0.06, 31.57], [0.0, 2.34, 31.72], [0.0, 0.36, 30.04], [2.23, 2.26, 30.35], [0.0, 2.9, 28.79], [2.22, 0.11, 28.62], [2.23, 10.85, 39.37], [0.0, 8.72, 38.94], [2.23, 8.72, 37.58], [0.0, 10.85, 37.65], [0.01, 8.72, 36.07], [2.23, 10.85, 36.16], [0.01, 10.85, 34.67], [2.23, 8.72, 34.66], [2.23, 10.83, 33.16], [0.0, 8.81, 33.16], [2.22, 8.73, 31.61], [0.0, 10.84, 31.51], [4.44, 8.59, 30.04], [2.22, 10.74, 30.03], [0.0, 11.05, 28.42], [2.22, 8.35, 28.76], [2.23, 6.59, 39.37], [0.0, 4.46, 38.94], [2.23, 4.46, 37.58], [0.0, 6.59, 37.65], [0.01, 4.46, 36.07], [2.23, 6.59, 36.16], [0.01, 6.59, 34.67], [2.23, 4.46, 34.66], [2.23, 6.61, 33.2], [0.0, 4.46, 33.25], [2.23, 4.4, 31.86], [0.0, 6.69, 31.83], [4.44, 4.62, 30.55], [2.22, 6.48, 30.38], [4.44, 6.15, 28.39], [2.22, 4.43, 29.09]], "relaxed_positions_A": [[4.44, 12.33, 7.46], [2.22, 4.46, 6.71], [2.23, 3.25, 9.1], [0.0, 1.75, 9.16], [0.0, 0.0, 11.37], [2.22, 4.68, 11.37], [2.22, 3.19, 13.6], [0.0, 1.71, 13.6], [0.0, 0.0, 15.82], [2.22, 4.68, 15.82], [2.22, 3.19, 18.04], [0.0, 1.71, 18.04], [0.0, 0.0, 20.26], [2.22, 4.68, 20.26], [2.22, 3.3, 22.53], [0.0, 1.83, 22.42], [0.0, 12.72, 24.44], [2.22, 4.58, 24.9], [2.22, 2.91, 27.11], [0.0, 1.0, 27.03], [4.44, 5.94, 7.46], [2.22, 10.85, 6.71], [2.23, 9.63, 9.1], [0.0, 8.14, 9.16], [0.0, 6.39, 11.37], [2.22, 11.07, 11.37], [2.22, 9.58, 13.6], [0.0, 8.1, 13.6], [0.0, 6.39, 15.82], [2.22, 11.07, 15.82], [2.22, 9.58, 18.04], [0.0, 8.1, 18.04], [0.0, 6.39, 20.26], [2.22, 11.07, 20.26], [2.22, 9.44, 22.4], [0.0, 7.97, 22.55], [4.44, 6.37, 24.91], [2.22, 11.06, 24.48], [2.22, 10.38, 27.06], [0.0, 8.51, 26.94], [2.22, 2.35, 39.46], [-0.0, 0.22, 39.03], [2.22, 0.22, 37.67], [0.0, 2.35, 37.74], [0.0, 0.22, 36.16], [2.22, 2.35, 36.25], [0.0, 2.35, 34.76], [2.22, 0.22, 34.75], [2.23, 2.25, 33.23], [0.0, 0.18, 33.13], [2.22, 0.04, 31.57], [0.0, 2.4, 31.74], [0.0, 0.39, 30.1], [2.22, 2.29, 30.35], [0.0, 2.94, 28.78], [2.22, 0.07, 28.61], [2.22, 10.87, 39.46], [-0.0, 8.74, 39.03], [2.22, 8.74, 37.67], [0.0, 10.87, 37.74], [0.0, 8.74, 36.16], [2.22, 10.87, 36.25], [0.0, 10.87, 34.76], [2.22, 8.74, 34.75], [2.23, 10.83, 33.21], [0.0, 8.82, 33.22], [2.22, 8.72, 31.67], [0.0, 10.85, 31.54], [4.45, 8.59, 30.08], [2.22, 10.7, 30.02], [0.0, 11.09, 28.45], [2.22, 8.3, 28.72], [2.22, 6.61, 39.46], [-0.0, 4.48, 39.03], [2.22, 4.48, 37.67], [0.0, 6.61, 37.74], [0.0, 4.48, 36.16], [2.22, 6.61, 36.25], [0.0, 6.61, 34.76], [2.22, 4.48, 34.75], [2.23, 6.61, 33.25], [0.0, 4.47, 33.28], [2.22, 4.41, 31.88], [0.0, 6.7, 31.89], [4.45, 4.66, 30.56], [2.22, 6.49, 30.39], [4.45, 6.21, 28.42], [2.22, 4.48, 29.04]], "largest_force_eV_per_A": 0.009}, "notes_on_the_results": {"warnings": ["r²SCAN inverts InGaSb₂'s bands, at least with spin–orbit coupling, so its shifts are those of its p and s levels at Γ, which were told apart once beforehand. Its edges are less sure for that.", "The Fermi level has reached r²SCAN's own conduction band, whose carriers hold it back, so the barriers are less sure. The edges are read just behind the relaxed atoms.", "A negative barrier's size isn't reliable, since the edges were corrected after the charge had settled, and the k-mesh misses the band's extremum. It means that there is little or no barrier, and that the other is about the gap."]}, "run_times": ["structure search with the learned potential PET-MAD and D3 (88 atoms): 138 s on 16 vCPUs (Intel Xeon).", "r²SCAN+rVV10 potentials and edges of a bulk crystal in our DFT code (4 atoms): 4 s on 16 vCPUs (AMD EPYC).", "HSE06 band edges of a bulk crystal in our DFT code (4 atoms): 6 s on 16 vCPUs (AMD EPYC).", "r²SCAN+rVV10 relaxation of a slab in our DFT code, 5 runs (40 to 88 atoms): 55 to 194 s each on 16 vCPUs (AMD EPYC).", "r²SCAN+rVV10 single point of a slab in our DFT code, 5 runs (40 to 88 atoms): 57 to 1,035 s each on 16 vCPUs (AMD EPYC, Intel Xeon)."]}